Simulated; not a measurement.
{"formula": "LiRa2AlS4", "space_group": "P2_1/m", "property": "Bader charges", "method": {"name": "r²SCAN+rVV10, with Bader's analysis of the density", "program": "our DFT code", "known_error": "In our tests on over 100 crystals, our DFT code's and VASP's mean charges of an element differed by 0.01 e in the median, and by about 0.3 e at most, in perchlorates, where our DFT code's match a calculation with all the electrons."}, "notes": ["A Bader charge is not an oxidation state: in a salt it's usually smaller, and in an alloy it also counts how the atoms share the space.", "Our own script averages the atoms' charges, and gives any maximum of the density on a bond between two like atoms of a non-metal or metalloid to those atoms.", "The values leave out spin–orbit coupling.", "The remaining notes are on the crystal's structure and ground state.", "Nearly all the compounds of Ra from which the hull is built are copies of like elements' compounds, so a missing competing phase is likelier than usual.", "The gap in r²SCAN+rVV10 is typically 20 to 30% too narrow, by our tests."], "values": {"mean_charges_e": {"Li": 0.89, "Ra": 1.53, "Al": 2.34, "S": -1.57}, "mean_basin_volumes_Å3": {"Li": 3.7, "Ra": 30.2, "Al": 5.1, "S": 34.6}}, "structure": {"cell": {"a": 7.367, "b": 7.031, "c": 8.359, "beta": 106.45}, "sites": [["Li", "2e", 0.2095, 0.25, 0.3035], ["Ra", "2e", 0.7348, 0.25, 0.4339], ["Ra", "2e", 0.7563, 0.25, 0.9402], ["Al", "2e", 0.2127, 0.25, 0.8002], ["S", "2e", 0.3782, 0.25, 0.0746], ["S", "2e", 0.3888, 0.25, 0.6151], ["S", "4f", 0.0119, 0.0038, 0.7449]], "relaxed_in": "r²SCAN+rVV10", "starting_structure": "a guess, made by putting other elements into another crystal's structure, with its cell estimated from like compounds, by learned potentials and a fit to DFT's volumes"}, "ground_state": {"method": "r²SCAN+rVV10", "program": "our DFT code", "energy_above_hull_meV_per_atom": 0, "magnetic_order": "none"}, "run_times": {"this_property": ["Our DFT code, r²SCAN+rVV10 single point with Bader charges (16 atoms, 96 k-points): 22 s on 16 vCPUs (Intel Xeon)."]}}